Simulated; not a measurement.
{"formula": "Cm(CN2)Cl", "space_group": "P2_1/m", "property": "magnetic ground state among collinear orders", "method": {"name": "r²SCAN", "program": "dft", "known_error": "On compounds of Ce, Yb and the actinides in our tests, it told rightly whether a magnet has a net moment or is an antiferromagnet in 29 of 41, and gave moments to 30 of 43 that have no magnetic order."}, "notes": ["The moments are spins alone, and a site's is that within a sphere whose radius is about 0.4 of its atom's shortest bond.", "The values with spin–orbit coupling rest on a further run, with no atom moved and the spins started along c. All the others leave it out.", "Nearly all the compounds of Cm from which the hull is built are copies of like elements' compounds, so a missing competing phase is likelier than usual.", "The gap in r²SCAN is typically 20 to 30% too narrow, by our tests.", "With spin–orbit coupling a gap in r²SCAN is usually too narrow, so it needn't be nearer the real one than the gap without."], "caution": "Some of these results are doubtful; see the notes after them.", "structure": {"cell": {"a": 5.317, "b": 3.841, "c": 7.459, "beta": 99.5}, "sites": [["Cm", "2e", 0.1695, 0.25, 0.2358], ["C", "2e", 0.3493, 0.25, 0.8588], ["N", "2e", 0.1244, 0.25, 0.8836], ["N", "2e", 0.5703, 0.25, 0.8385], ["Cl", "2e", 0.7483, 0.25, 0.4621]], "relaxed_in": "r²SCAN", "starting_structure": "a guess, made by putting other elements into another crystal's structure, with its cell estimated from like compounds, by learned potentials and a fit to DFT's volumes"}, "values": {"magnetic_order": "antiferromagnetic", "kind_of_order_is_decided_in_this_method": true, "net_moment_μB_per_formula_unit": 0.0, "site_moments_μB": {"Cm": [6.54, -6.54]}, "with_spin_orbit": {"sizes_of_spin_moments_μB": {"Cm": 6.36}}, "without_it_on_the_same_k_points": {"sizes_of_spin_moments_μB": {"Cm": 6.54}}, "list_of_orders": [{"order": "the ground state's order (spins opposed in all of the Cm–Cm pairs at 3.84 Å, half at 4.15 Å, none at 5.32 Å and all at 7.46 Å)", "energy_meV_per_magnetic_atom": -6.6}, {"order": "spins opposed in all of the Cm–Cm pairs at 3.84 Å, half at 4.15 Å, none at 5.32 Å and none at 7.46 Å", "energy_meV_per_magnetic_atom": -6.5}, {"order": "spins opposed in all of the Cm–Cm pairs at 3.84 Å, half at 4.15 Å, all at 5.32 Å and none at 7.46 Å", "energy_meV_per_magnetic_atom": -6.3}, {"order": "spins opposed in all of the Cm–Cm pairs at 3.84 Å, half at 4.15 Å, all at 5.32 Å and all at 7.46 Å", "energy_meV_per_magnetic_atom": -6.3}, {"order": "parallel spins", "energy_meV_per_magnetic_atom": 0}]}, "ground_state": {"method": "r²SCAN", "program": "dft", "energy_above_hull_meV_per_atom": 0}, "notes_on_the_results": {"notes": ["By their coarse meshes of k-points, the list's energies can be several meV off.", "Spins are opposed in all of the Cm–Cm pairs at 3.84 Å and in half at 4.15 Å. The spins form alternating (011) layers, 3.4 Å apart.", "This is the lowest state found from 12 collinear starts. The list's distances and energies, per Cm, are from rougher runs with fewer k-points, on the structure relaxed from parallel spins. With the full k-points, and relaxed only where that promised a gain, this state lies 6.5 meV per Cm below parallel spins. Relaxing this order promised next to no gain, so its structure is the one to which the parallel start relaxed. The list leaves out further states, from −4.1 up."]}}